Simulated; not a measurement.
{"property": "how strain changes a point defect's energies", "host": "wurtzite AlN", "formula": "AlN", "defect": "Zr on a site of Al paired with an interstitial H", "symbol": "Zr_Al–H_i", "method": "Plane-wave PAW DFT, in a supercell of 300 sites with one k-point at Γ, Gaussian smearing of 0.01 eV and no symmetry, at 0 K and without vibrations, dispersion or spin–orbit coupling. Each charge starts from its own lowest site, structure and spin, which a search of many sites, rebonded shapes and random moves had found in r²SCAN and HSE06, without strain and with an older build. HSE06 relaxed the atoms to 0.005 eV/Å without strain, and to 0.01 at each strain of the series. DD-r²SCAN and r²SCAN each moved the atoms again, without strain. Each method has its own lattice and elastic constants, and its cutoff's middle is 510 eV in HSE06, 570 eV in DD-r²SCAN and 570 eV in r²SCAN. DD-r²SCAN is a dielectric-dependent global hybrid on r²SCAN, whose 23.6% of exact exchange is the inverse of r²SCAN's optical permittivity. G₀W₀ gives only the slope of the host's gap, on r²SCAN's orbitals and lattice and among 6×6×2 k-points, and warned that its gap or screening isn't converged. Each relaxed cell was searched for lower electronic states, with an open shell's net spin held. A strained one starts from the unstrained structure and magnetic order, so another form may come lower under strain. Dipoles come from the stress less the perfect supercell's, averaged over the defect's own symmetry. Charged formation energies have Kumagai and Oba's correction, with r²SCAN's static permittivity and its slope in the strain. Their dipoles take the band edge's own slope, in place of the program's estimated offset.", "known_error": "Against measurements, and as a share of their mean size, HSE06 missed the volumes of 12 dopants in Si, Ge, GaAs and diamond by 20% on average, the pressure shifts of 16 levels in Si, Ge, GaAs and InP by 19%, and the traceless dipoles of 6 defects in Si and diamond by 26%, with every clear sign right. Most of those levels' shifts are largely the band's own. No other host was checked, and so no oxide or nitride.", "definitions": "Strain and stress are positive in tension. The conventional cell's a lies along x and its b in the plane of x and y, and tensors are listed as xx, yy, zz, yz, xz and xy. The elastic dipole is minus the formation energy's slope in the strain, with the atoms' chemical potentials fixed. The relaxation volume is that energy's slope in the pressure, where 1 Å³ is 6.24 meV/GPa. It's the crystal's change of volume at a fixed number of sites. An atom's listed neighbours are only its nearest, and may leave out bonds that are over about a tenth longer. A charged defect's values depend on where its electrons go, and have the Fermi level tied to the valence band's top unless they name the conduction band. Where a strain splits either edge, dipoles and slopes take its mean, while the series takes the highest valence state and the lowest conduction one. Under biaxial strain the crystal is a film on the named plane with a free face, and under uniaxial stress a bar along the named direction with free sides, both by linear elasticity. Slopes are for the printed orientation under each equivalent plane or direction. The series takes at each sign the one that lowers the energy most, as if the defect could turn. Each charge is oriented and turned by itself, so the difference of two charges' printed slopes needn't be a level's. The values hold only for the printed form and its copies under the host's symmetry. Any form on an unlike site or along an unlike bond (basal instead of along c, or the reverse) wasn't strained, though it can lie close in energy and have slopes of the other sign.", "notes": ["At the charge +2: In the search this pair lay above its separated parts at every Fermi level, so it isn't bound, and would last only while they can't move."], "host_crystal": {"space_group": "P6_3mc", "a_b_c_Å": {"HSE06": [3.105, 3.105, 4.968], "DD-r²SCAN": [3.094, 3.094, 4.951], "r²SCAN": [3.107, 3.107, 4.979]}, "volume_per_atom_Å3": {"HSE06": 10.37, "DD-r²SCAN": 10.26, "r²SCAN": 10.41}, "bulk_modulus_GPa": {"HSE06": 212, "DD-r²SCAN": 220, "r²SCAN": 210}, "elastic_constants_in_HSE06_GPa": {"C11": 406, "C12": 140, "C13": 110, "C33": 381, "C44": 123, "C66": 133}, "band_gap_eV": {"HSE06": 5.62, "DD-r²SCAN": 6.79, "r²SCAN": 4.91}, "gap_under_pressure_meV_per_GPa": {"HSE06": 43.7, "DD-r²SCAN": 43.8, "r²SCAN": 42.1, "G₀W₀": 47.5}, "dipole_to_add_per_unit_charge_for_the_conduction_band_in_HSE06_eV": [12.2, 12.2, 4.4, 0.0, 0.0, 0.0]}, "states": [{"charge": 2, "net_spin_μB": 0, "structure_in_HSE06": {"point_group_within_0.1_Å": "m", "in_words": "One H lies between the sites, with 1 N at 1.03 Å. One Zr has 4 N at 2.01 to 2.11 Å, and lies 0.15 Å from a site of Al, which in the perfect crystal has 4 neighbours at a mean 1.89 Å. The host's other largest moves are N by 0.34 Å.", "nearest_atoms_Å": ["Zr 1.30 0.75 0.44", "H -1.30 -0.75 -0.43", "N -0.46 -0.26 -0.14", "N 3.02 -0.16 -0.06", "N 1.37 2.70 -0.06", "N 1.36 0.78 2.49"]}, "Bader_charges_and_volumes_in_HSE06": "H +0.41 e and 1.9 Å³; Zr +2.38 e and 11.3 Å³; the perfect host's Al +2.48 e and 3.7 Å³; the perfect host's N -2.48 e and 17.0 Å³", "elastic_dipole_eV": {"HSE06": [9.3, 9.5, 21.5, -0.1, -0.1, -0.2], "DD-r²SCAN": [9.9, 10.1, 22.2, -0.1, -0.1, -0.1], "r²SCAN": [9.7, 9.9, 22.4, 0.0, -0.1, -0.2]}, "relaxation_volume_Å3": {"HSE06": 10.6, "DD-r²SCAN": 10.6, "r²SCAN": 11.1}, "relaxation_volume_with_the_Fermi_level_at_the_conduction_band_Å3": {"HSE06": 24.5, "DD-r²SCAN": 24.7, "r²SCAN": 24.6}, "slopes_of_the_formation_energy": {"meV_per_%_of_biaxial_strain": {"(0 0 1)": {"HSE06": -63, "DD-r²SCAN": -75, "r²SCAN": -73}}, "meV_per_%_of_strain_under_uniaxial_stress": {"[1 0 0], [1 1 0]": {"HSE06": -21, "DD-r²SCAN": -26, "r²SCAN": -25}, "[0 1 0]": {"HSE06": -26, "DD-r²SCAN": -29, "r²SCAN": -28}}}}, {"charge": 0, "net_spin_μB": 0, "structure_in_HSE06": {"point_group_within_0.1_Å": "m", "in_words": "One Zr has 1 H at 1.86 Å and 4 N at 2.04 to 2.12 Å, and lies on a site of Al, which in the perfect crystal has 4 neighbours at a mean 1.89 Å. One H lies between the sites, with 2 Al at 1.82 Å and 1 Zr at 1.86 Å.", "nearest_atoms_Å": ["H 0.75 0.43 0.35", "Zr -0.75 -0.43 -0.35", "Al 0.78 2.16 -0.23", "Al 2.25 -0.41 -0.23", "N -0.87 1.51 -0.96", "N 0.88 -1.51 -0.96", "N -0.85 -0.49 1.75", "N -2.52 -1.46 -0.89"]}, "Bader_charges_and_volumes_in_HSE06": "Zr +2.34 e and 10.8 Å³; H -0.72 e and 5.2 Å³", "elastic_dipole_eV": {"HSE06": [16.9, 14.9, 13.3, 0.4, 0.7, 1.7], "DD-r²SCAN": [17.8, 15.7, 14.1, 0.4, 0.7, 1.8], "r²SCAN": [17.0, 15.0, 13.8, 0.4, 0.7, 1.8]}, "relaxation_volume_Å3": {"HSE06": 11.3, "DD-r²SCAN": 11.5, "r²SCAN": 11.6}, "slopes_of_the_formation_energy": {"meV_per_%_of_biaxial_strain": {"(0 0 1)": {"HSE06": -241, "DD-r²SCAN": -255, "r²SCAN": -244}}, "meV_per_%_of_strain_under_uniaxial_stress": {"[1 0 0], [1 1 0]": {"HSE06": -98, "DD-r²SCAN": -104, "r²SCAN": -100}, "[0 1 0]": {"HSE06": -61, "DD-r²SCAN": -64, "r²SCAN": -60}}}}, {"charge": -1, "net_spin_μB": 1, "structure_in_HSE06": {"point_group_within_0.04_Å": "m", "in_words": "One Zr has 1 H at 1.85 Å, 4 N at 2.09 to 2.22 Å and 4 Al at 2.95 to 2.96 Å, and lies 0.22 Å from a site of Al, which in the perfect crystal has 4 neighbours at a mean 1.89 Å. One H lies between the sites, with 2 Al at 1.78 Å and 1 Zr at 1.85 Å. The host's other largest moves are N by 0.32 Å and N by 0.32 Å. The largest moments, in μB, are 0.53 on Zr.", "nearest_atoms_Å": ["H 0.74 0.43 0.37", "Zr -0.74 -0.43 -0.37", "Al 2.21 -0.42 -0.17", "Al 0.74 2.12 -0.17", "N 0.91 -1.61 -0.86", "N -0.94 1.59 -0.86", "N -2.60 -1.50 -0.85", "N -0.84 -0.49 1.85", "Al 0.78 -1.41 -2.71", "Al -0.83 1.38 -2.71"]}, "Bader_charges_and_volumes_in_HSE06": "Zr +1.97 e and 12.2 Å³; H -0.76 e and 5.3 Å³", "elastic_dipole_eV": {"HSE06": [23.8, 22.8, 7.5, 0.6, 1.0, 0.9], "DD-r²SCAN": [25.1, 24.0, 8.3, 0.7, 1.1, 0.9], "r²SCAN": [23.9, 22.8, 7.6, 0.7, 1.2, 1.0]}, "relaxation_volume_Å3": {"HSE06": 13.1, "DD-r²SCAN": 13.4, "r²SCAN": 13.3}, "relaxation_volume_with_the_Fermi_level_at_the_conduction_band_Å3": {"HSE06": 6.1, "DD-r²SCAN": 6.4, "r²SCAN": 6.6}, "slopes_of_the_formation_energy": {"meV_per_%_of_biaxial_strain": {"(0 0 1)": {"HSE06": -423, "DD-r²SCAN": -444, "r²SCAN": -424}}, "meV_per_%_of_strain_under_uniaxial_stress": {"[1 0 0], [1 1 0]": {"HSE06": -156, "DD-r²SCAN": -165, "r²SCAN": -159}, "[0 1 0]": {"HSE06": -137, "DD-r²SCAN": -144, "r²SCAN": -137}}}}], "levels": [{"transition": "(+2/0)", "above_the_valence_band_eV": {"HSE06": 2.41, "DD-r²SCAN": 2.88, "r²SCAN": 1.81}, "growth_of_its_distance_from_the_valence_band_meV_per_GPa": {"HSE06": 2, "DD-r²SCAN": 3, "r²SCAN": 1}, "growth_of_its_distance_from_the_conduction_band_meV_per_GPa": {"HSE06": 41, "DD-r²SCAN": 41, "r²SCAN": 41}}, {"transition": "(0/-1)", "above_the_valence_band_eV": {"HSE06": 5.1, "DD-r²SCAN": 5.67, "r²SCAN": 4.57}, "growth_of_its_distance_from_the_valence_band_meV_per_GPa": {"HSE06": 12, "DD-r²SCAN": 12, "r²SCAN": 11}, "growth_of_its_distance_from_the_conduction_band_meV_per_GPa": {"HSE06": 32, "DD-r²SCAN": 32, "r²SCAN": 31}}], "agreement_of_the_methods": "Each of the defect's volumes and slopes has 3 methods. Of the 17 that aren't close to zero, they agree on every sign, and their range is a median 5% of the largest size. They agree on the order of the charges' volumes.", "series_in_HSE06": {"hydrostatic_pressure": {"volume_change_%": [-1.5, 0.0, 1.5], "pressure_GPa": [3.27, 0.0, -3.08], "band_gap_eV": [5.761, 5.623, 5.485], "charge_+2": {"change_in_formation_energy_meV": [211, 0, -205], "the_same_at_the_conduction_band_meV": [488, 0, -480], "mean_distance_from_H_to_its_1_nearest_N_Å": [1.026, 1.027, 1.027], "mean_distance_from_Zr_to_its_4_nearest_N_Å": [2.039, 2.045, 2.052]}, "charge_0": {"change_in_formation_energy_meV": [228, 0, -220], "mean_distance_from_Zr_to_its_1_nearest_H_Å": [1.858, 1.863, 1.868], "mean_distance_from_H_to_its_2_nearest_Al_Å": [1.812, 1.819, 1.825]}, "charge_-1": {"change_in_formation_energy_meV": [263, 0, -257], "mean_distance_from_Zr_to_its_1_nearest_H_Å": [1.849, 1.854, 1.859], "mean_distance_from_H_to_its_2_nearest_Al_Å": [1.771, 1.778, 1.784]}, "(+2/0)_above_the_valence_band_eV": [2.416, 2.408, 2.4], "(0/-1)_above_the_valence_band_eV": [5.137, 5.101, 5.064]}, "biaxial_strain_on_(0 0 1)": {"strain_%": [-2.0, -1.0, 0.0, 1.0, 2.0], "stress_GPa": [-10.51, -5.05, 0.0, 4.65, 8.92], "volume_change_per_unit_strain": 1.42, "band_gap_eV": [6.014, 5.84, 5.623, 5.405, 5.189], "rise_of_the_valence_top_beyond_its_mean_slope_meV": [28, -2, 0, -4, -15], "charge_+2": {"change_in_formation_energy_meV": [166, 54, 0, -74, -166], "the_same_at_the_conduction_band_meV": [949, 489, 0, -510, -1034], "mean_distance_from_H_to_its_1_nearest_N_Å": [1.027, 1.027, 1.027, 1.027, 1.027], "mean_distance_from_Zr_to_its_4_nearest_N_Å": [2.028, 2.036, 2.045, 2.055, 2.064]}, "charge_0": {"change_in_formation_energy_meV": [471, 239, 0, -243, -488], "mean_distance_from_Zr_to_its_1_nearest_H_Å": [1.855, 1.859, 1.863, 1.868, 1.872], "mean_distance_from_H_to_its_2_nearest_Al_Å": [1.779, 1.799, 1.819, 1.839, 1.858]}, "charge_-1": {"change_in_formation_energy_meV": [808, 424, 0, -418, -827], "mean_distance_from_Zr_to_its_1_nearest_H_Å": [1.846, 1.85, 1.854, 1.858, 1.862], "mean_distance_from_H_to_its_2_nearest_Al_Å": [1.748, 1.763, 1.778, 1.793, 1.809]}, "(+2/0)_above_the_valence_band_eV": [2.56, 2.5, 2.408, 2.323, 2.247], "(0/-1)_above_the_valence_band_eV": [5.438, 5.287, 5.101, 4.926, 4.762]}, "uniaxial_stress_along_[1 0 0]_unless_another_is_named": {"strain_%": [-1.0, 0.0, 1.0], "stress_GPa": [-3.53, 0.0, 3.35], "volume_change_per_unit_strain": 0.51, "band_gap_eV": [5.698, 5.623, 5.544], "charge_+2": {"direction": ["[1 0 0]", null, "[0 1 0]"], "change_in_formation_energy_meV": [17, 0, -30], "the_same_at_the_conduction_band_meV": [168, 0, -187], "mean_distance_from_H_to_its_1_nearest_N_Å": [1.027, 1.027, 1.026], "mean_distance_from_Zr_to_its_4_nearest_N_Å": [2.042, 2.045, 2.047]}, "charge_0": {"direction": ["[0 1 0]", null, "[1 0 0]"], "change_in_formation_energy_meV": [60, 0, -100], "mean_distance_from_Zr_to_its_1_nearest_H_Å": [1.865, 1.863, 1.867], "mean_distance_from_H_to_its_2_nearest_Al_Å": [1.808, 1.819, 1.824]}, "charge_-1": {"direction": ["[0 1 0]", null, "[1 0 0]"], "change_in_formation_energy_meV": [139, 0, -159], "mean_distance_from_Zr_to_its_1_nearest_H_Å": [1.855, 1.854, 1.857], "mean_distance_from_H_to_its_2_nearest_Al_Å": [1.768, 1.778, 1.781]}, "(+2/0)_above_the_valence_band_eV": [2.429, 2.408, 2.373], "(0/-1)_above_the_valence_band_eV": [5.18, 5.101, 5.042]}}, "run_times": ["HSE06 relaxation and search for lower states of the perfect supercell, in the DFT code (300 atoms): 30 s on one H100.", "HSE06 relaxation and search for lower states, in the DFT code, 3 runs (301 atoms): 32 to 48 s each on one H100.", "HSE06 relaxations and searches for lower states under strain of the perfect supercell, in the DFT code, 4 runs (300 atoms): 50 to 97 s each on one H200.", "HSE06 relaxations and searches for lower states under strain, in the DFT code, 3 runs (301 atoms): 203 to 257 s each on one H100.", "DD-r²SCAN relaxation and search for lower states of the perfect supercell, in the DFT code (300 atoms): 43 s on one H200.", "DD-r²SCAN relaxation and search for lower states, in the DFT code, 3 runs (301 atoms): 45 to 91 s each on one H100.", "r²SCAN relaxation and search for lower states of the perfect supercell, in the DFT code (300 atoms): 66 s on 16 vCPUs (AMD EPYC).", "r²SCAN relaxation and search for lower states, in the DFT code, 3 runs (301 atoms): 183 to 337 s each on 16 vCPUs (AMD EPYC, Intel Xeon)."]}